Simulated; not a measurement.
{"material": "Pm-3m LaSn₃(110) on Pnma YScO₃(001)", "family": "metals on semiconductors and insulators", "design": {"substrate": "YScO3", "film": "LaSn3", "fit": 1}, "method": "One abrupt interface between two stoichiometric slabs in vacuum, at 0 K, with the film strained to the substrate. Indices are on the axes of each space group's standard setting. Each crystal was relaxed beforehand in r²SCAN+rVV10 in VASP. The learned potential PET-MAD ranked its faces and endings, and with D3 chose the arrangement, and but for magnetic metals and some other magnets set the film's thinning and inner displacements and each slab's far face, which DFT holds as they are. r²SCAN+rVV10 in our DFT code (PAW, 480 eV, dipole correction) relaxed up to 6 Å on each side of the interface, and the same atoms of each slab alone, for up to three pairs of endings. The values are those of the pair with the highest work of separation less the cost of its two cuts, which is the potential's less what the bare slabs gain in DFT. Band edges are those of the unstrained bulk crystals in HSE06, plus any spin–orbit shift from r²SCAN in VASP, lined up by the atoms' potentials in each slab's middle, and followed to the interface along any field there.", "check_against_measurements": {"summary": "The barriers were compared with published measurements on 249 pairs, whatever face was measured and with a pair's two barriers related by its measured gap, and were 0.45 eV off for electrons and 0.53 for holes (root mean square), with the largest misses on wide gaps. Their differences between two substrates under one metal beat predicting none, though for electrons only narrowly without the gaps of over 5 eV, but those between two metals on one substrate didn't: they were 0.44 eV off against 0.38, though 70% of those measured at 0.2 eV or more had the right sign. The works were compared with those of 62 pairs, mostly from liquid drops on ceramics or glass and then raised by 28% (the median by which the solid metals' calculated surface energies exceed their liquids' measured surface tensions), and were 0.76 J/m² too high on average, most of all on nitrides, SiC and diamond, and their differences were worse than predicting none (1.04 against 0.54 J/m²). The dipole is unchecked. Where two metals' barriers were calculated to differ by 0.65 eV or more, the measured difference was typically a third of that, so a ranking of metals is the calculation's, and may not hold in real contacts. The 25 electron barriers that were calculated at 0.6 eV or less, with 1.5 eV or more for holes, were 0.5 eV too low on average. About a fifth of the library was added after this comparison: most of its magnets, ordered alloys and semimetals, every crystal of over 24 atoms, and those with Pr, Nd or a noble gas. Eleven electron barriers with those metals, seven of them Cr's, were then 0.77 eV off, or 0.43 without Cr on BN, which was 2.2 eV too low. Three more were stopped unfinished.", "properties": {"electron barrier": {"bar": "missed, with an error in a change of substrate of 0.63 eV, against a bar of 0.40 and 1.31 for predicting no change", "least_change_taken_as_resolved": "0.65 eV"}, "hole barrier": {"bar": "missed, with an error in a change of substrate of 0.80 eV, against a bar of 0.40 and 1.71 for predicting no change", "least_change_taken_as_resolved": "0.8 eV"}}, "failed": {"a barrier's change between two metals on one substrate": "an error of 0.44 eV, against a bar of 0.40 and 0.38 for predicting no change", "work of separation": "an error in a change of 1.04 J/m², against a bar of 0.45 and 0.54 for predicting no change"}}, "known_limit": "Against measurements of liquid metals on crystals with a gap, this method's works of separation did worse than predicting no change. They are those of ideal, clean faces, and can be many times the measured ones, above all on diamond, SiC and nitrides.", "warnings": ["Nothing tests how far the two crystals would react in time, or whether this interface could be grown. Other faces, endings or oxygen contents can give very different values."], "caution": "Some of these results are doubtful; see the notes after them.", "substrate": {"formula": "YScO3", "space_group": "Pnma", "lattice_lengths_A": [5.715, 7.888, 5.417], "face": "(001)", "cells_in_the_ending": 1, "outer_planes_before_relaxing": "O₂, O at 0.3 Å, Y₂Sc₂ at 1.0 Å, O at 1.7 Å", "on_the_relaxed_bare_face": "each element's outermost atom lies at a depth of 0.0 Å for O, 0.5 Å for Y and 0.8 Å for Sc", "hse06_gap_eV": 6.3, "r2scan_rvv10_gap_without_spin_orbit_coupling_eV": 5.03, "spin_orbit_coupling_included": true, "bare_ionisation_energy_eV": 6.74, "bare_electron_affinity_eV": 0.44}, "film": {"formula": "LaSn3", "space_group": "Pm-3m", "lattice_lengths_A": [4.781, 4.781, 4.781], "face": "(110)", "cells_in_the_ending": 1, "outer_planes_before_relaxing": "LaSn, Sn₂ at 1.7 Å", "on_the_relaxed_bare_face": "each element's outermost atom lies at a depth of 0.0 Å for Sn and 0.3 Å for La", "note": "The lattice lengths are the unstrained crystal's, and the bare levels the strained film's.", "bare_work_function_eV": 3.29}, "fit": "3 cells of LaSn₃(110) on 2 of YScO₃(001), with [1-11] along [010], in 90.2 Å² and 188 atoms; the film is strained by −2.4% and −4.7% in the plane and +4.2% along its normal", "values": {"electron_barrier_eV": 2.5, "hole_barrier_eV": 3.8, "work_of_separation_J_per_m2": 1.18, "shortest_distance_across_A": 2.3, "interface_dipole_eV": 0.35}, "standard_errors": {}, "definitions": {"electron_barrier_eV": "The substrate's conduction edge less the Fermi level.", "hole_barrier_eV": "The Fermi level less the substrate's valence edge.", "work_of_separation_J_per_m2": "The energy to part the interface into two relaxed slabs, with the film still strained.", "shortest_distance_across_A": "The shortest distance between an atom of the substrate and one of the film.", "interface_dipole_eV": "How far joining raises the film's levels against the substrate's, from where a common vacuum level puts them."}, "search": ["the learned potential PET-MAD, with D3's dispersion, relaxed 32 placings of 3 pairs of endings, and has a work of separation of 1.21 J/m² for this one", "YScO₃ ends, before relaxing and in one cell of its face, in O₂, O at 0.3 Å, Y₂Sc₂ at 1.0 Å, O at 1.7 Å", "LaSn₃ ends, before relaxing and in one cell of its face, in LaSn, Sn₂ at 1.7 Å"], "other_endings": ["in the same DFT with LaSn₃ ending in Sn, LaSn at 1.7 Å (the cut goes through a plane of Sn₂, and leaves it partly filled, with Sn), which ranks 0.18 J/m² behind: electron barrier 2.69 eV, hole barrier 3.61 eV, dipole +1.01 eV and work of separation 1.00 J/m², with a bare work function of 4.14 eV for LaSn₃ and La–O nearest across (its joined cell's furthest atom, of Sn, moved 2.29 Å; less sure, for a rearranged joined cell)", "in the same DFT with LaSn₃ ending in Sn₂, LaSn at 1.7 Å, which ranks 0.38 J/m² behind: electron barrier 3.02 eV, hole barrier 3.28 eV, dipole +0.83 eV and work of separation 0.80 J/m², with a bare work function of 4.29 eV for LaSn₃ and Sn–O nearest across (its joined cell's furthest atom, of O, moved 0.69 Å)"], "bonding": "shortest distance across 2.30 Å (La–O, the film's atom first); contacts within 1.17 times their covalent radii and 0.7 Å of both atoms' shortest: La–O 4.4 per nm² at 2.30–2.46 Å, Sn–Sc 3.3 per nm² at 3.21–3.34 Å, Sn–Y 3.3 per nm² at 3.36–3.61 Å", "structure": {"cell_A": [[0.0, 7.888, 0.0], [-11.43, 0.0, 0.0], [0.0, 0.0, 46.08]], "symbols": "O O O Y Sc Sc Y O O O O O O Y Sc Sc Y O O O O O O Y Sc Sc Y O O O O O O Y Sc Sc Y O O O O O O Y Sc Sc Y O O O O O O Y Sc Sc Y O O O O O O Y Sc Sc Y O O O O O O Y Sc Sc Y O O O O O O Y Sc Sc Y O O O O O O Y Sc Sc Y O O O O O O Y Sc Sc Y O O O O O O Y Sc Sc Y O O O O O O Y Sc Sc Y O O O O O O Y Sc Sc Y O O O Sn Sn La Sn Sn Sn La Sn Sn Sn La Sn Sn Sn La Sn Sn Sn La Sn Sn Sn La Sn Sn Sn La Sn Sn Sn La Sn Sn Sn La Sn Sn Sn La Sn Sn Sn La Sn Sn Sn La Sn", "substrate_atoms": 140, "positions_from_the_learned_potential_A": [[-3.63, 3.76, 7.04], [-3.62, 0.18, 7.05], [-5.39, 5.92, 7.31], [-2.64, 1.97, 7.78], [-5.49, 7.85, 7.83], [-5.49, 3.98, 7.83], [-3.11, 5.92, 7.82], [-0.37, 1.97, 8.08], [-1.65, 4.49, 8.9], [-1.65, 7.34, 8.9], [-4.63, 4.36, 9.59], [-4.63, 7.46, 9.59], [-3.18, 1.97, 9.86], [-0.36, 5.91, 10.37], [-2.81, 7.87, 10.54], [-2.81, 3.96, 10.54], [-5.33, 1.97, 10.65], [-2.52, 5.92, 11.24], [-1.1, 3.38, 11.58], [-1.1, 0.57, 11.58], [-3.96, 3.41, 12.21], [-3.96, 0.53, 12.21], [-5.39, 5.92, 12.53], [-2.49, 1.97, 13.13], [-5.71, 0.0, 13.23], [-5.71, 3.94, 13.23], [-3.22, 5.92, 13.34], [-0.33, 1.97, 13.94], [-1.76, 4.48, 14.26], [-1.76, 7.36, 14.26], [-4.61, 4.48, 14.92], [-4.61, 7.36, 14.92], [-3.18, 1.97, 15.24], [-0.36, 5.92, 15.84], [-2.86, 0.0, 15.94], [-2.86, 3.94, 15.94], [-5.35, 1.97, 16.04], [-2.53, 5.92, 16.64], [-1.1, 3.41, 16.97], [-1.1, 0.53, 16.97], [-3.96, 3.41, 17.63], [-3.96, 0.53, 17.63], [-5.39, 5.92, 17.95], [-2.49, 1.97, 18.55], [-5.71, 0.0, 18.65], [-5.71, 3.94, 18.65], [-3.22, 5.92, 18.75], [-0.33, 1.97, 19.35], [-1.76, 4.48, 19.68], [-1.76, 7.36, 19.68], [-4.65, 4.41, 20.4], [-4.61, 7.37, 20.33], [-3.16, 1.98, 20.73], [-0.37, 5.93, 21.25], [-2.84, 0.02, 21.34], [-2.84, 3.93, 21.38], [-5.36, 1.98, 21.43], [-2.6, 5.93, 21.97], [-0.93, 3.83, 22.19], [-0.94, 0.26, 22.13], [-3.92, 3.45, 23.21], [-3.99, 0.38, 23.11], [-5.51, 5.83, 23.42], [-2.9, 1.8, 24.42], [-5.91, 7.79, 24.02], [-5.79, 3.87, 24.17], [-3.22, 5.97, 24.01], [-0.76, 2.06, 24.22], [-1.74, 4.75, 25.12], [-1.95, 7.58, 24.93], [-9.34, 3.76, 7.04], [-9.34, 0.18, 7.05], [-11.1, 5.92, 7.31], [-8.35, 1.97, 7.78], [-11.21, 7.85, 7.83], [-11.21, 3.98, 7.83], [-8.82, 5.92, 7.82], [-6.08, 1.97, 8.08], [-7.37, 4.49, 8.9], [-7.36, 7.34, 8.9], [-10.35, 4.36, 9.59], [-10.34, 7.46, 9.59], [-8.9, 1.97, 9.86], [-6.07, 5.91, 10.37], [-8.53, 7.87, 10.54], [-8.53, 3.96, 10.54], [-11.05, 1.97, 10.65], [-8.23, 5.92, 11.24], [-6.82, 3.38, 11.58], [-6.82, 0.57, 11.58], [-9.67, 3.41, 12.21], [-9.67, 0.53, 12.21], [-11.1, 5.92, 12.53], [-8.21, 1.97, 13.13], [0.0, 0.0, 13.23], [0.0, 3.94, 13.23], [-8.94, 5.92, 13.34], [-6.04, 1.97, 13.94], [-7.47, 4.48, 14.26], [-7.47, 7.36, 14.26], [-10.33, 4.48, 14.92], [-10.33, 7.36, 14.92], [-8.9, 1.97, 15.24], [-6.08, 5.92, 15.84], [-8.57, 0.0, 15.94], [-8.57, 3.94, 15.94], [-11.07, 1.97, 16.04], [-8.25, 5.92, 16.64], [-6.82, 3.41, 16.97], [-6.82, 0.53, 16.97], [-9.67, 3.41, 17.63], [-9.67, 0.53, 17.63], [-11.1, 5.92, 17.95], [-8.21, 1.97, 18.55], [0.0, 0.0, 18.65], [0.0, 3.94, 18.65], [-8.94, 5.92, 18.75], [-6.04, 1.97, 19.35], [-7.47, 4.48, 19.68], [-7.47, 7.36, 19.68], [-10.29, 4.49, 20.32], [-10.26, 7.29, 20.27], [-8.92, 1.99, 20.67], [-6.08, 5.93, 21.2], [-8.62, 0.03, 21.31], [-8.6, 3.94, 21.36], [-11.11, 2.06, 21.49], [-8.23, 5.92, 22.03], [-6.83, 3.33, 22.51], [-6.8, 0.53, 22.32], [-9.73, 3.46, 23.08], [-9.77, 0.64, 22.96], [-10.97, 6.01, 23.73], [-8.28, 1.92, 23.98], [-0.13, 0.14, 23.94], [-0.19, 3.98, 24.03], [-8.78, 5.91, 24.09], [-5.72, 1.84, 24.91], [-7.77, 4.07, 25.02], [-7.75, 7.67, 24.76], [-9.69, 6.34, 39.04], [-7.58, 1.37, 39.02], [-6.73, 6.49, 37.32], [-8.63, 3.85, 37.53], [-7.68, 1.22, 35.65], [-9.57, 6.5, 35.65], [-8.63, 3.86, 33.97], [-6.73, 6.49, 33.97], [-9.58, 6.49, 32.21], [-7.68, 1.23, 32.21], [-6.8, 6.5, 30.48], [-8.76, 3.86, 30.54], [-7.94, 1.13, 28.74], [-9.66, 6.62, 28.41], [-8.34, 3.95, 27.25], [-5.35, 5.96, 26.63], [-2.07, 1.08, 39.04], [-11.39, 4.0, 39.02], [-10.54, 1.23, 37.32], [-1.01, 6.48, 37.53], [-0.06, 3.85, 35.65], [-1.96, 1.24, 35.65], [-1.01, 6.49, 33.97], [-10.54, 1.23, 33.97], [-1.96, 1.23, 32.21], [-0.06, 3.86, 32.21], [-10.63, 1.25, 30.49], [-0.83, 6.42, 30.36], [-0.06, 3.69, 28.39], [-2.0, 1.24, 28.56], [-1.18, 6.42, 26.86], [-10.35, 1.28, 26.79], [-5.88, 3.71, 39.04], [-3.77, 6.63, 39.02], [-2.92, 3.86, 37.32], [-4.82, 1.22, 37.53], [-3.87, 6.48, 35.65], [-5.77, 3.87, 35.65], [-4.82, 1.23, 33.97], [-2.92, 3.86, 33.97], [-5.77, 3.86, 32.21], [-3.87, 6.49, 32.21], [-2.79, 3.85, 30.51], [-4.77, 1.21, 30.56], [-3.77, 6.57, 28.99], [-5.64, 3.88, 28.97], [-5.18, 1.24, 27.2], [-3.17, 3.79, 27.05]], "relaxed_positions_A": [[-3.63, 3.76, 7.04], [-3.62, 0.18, 7.05], [-5.39, 5.92, 7.31], [-2.64, 1.97, 7.78], [-5.49, 7.85, 7.83], [-5.49, 3.98, 7.83], [-3.11, 5.92, 7.82], [-0.37, 1.97, 8.08], [-1.65, 4.49, 8.9], [-1.65, 7.34, 8.9], [-4.63, 4.36, 9.59], [-4.63, 7.46, 9.59], [-3.18, 1.97, 9.86], [-0.36, 5.91, 10.37], [-2.81, 7.87, 10.54], [-2.81, 3.96, 10.54], [-5.33, 1.97, 10.65], [-2.52, 5.92, 11.24], [-1.1, 3.38, 11.58], [-1.1, 0.57, 11.58], [-3.96, 3.41, 12.21], [-3.96, 0.53, 12.21], [-5.39, 5.92, 12.53], [-2.49, 1.97, 13.13], [-5.71, 0.0, 13.23], [-5.71, 3.94, 13.23], [-3.22, 5.92, 13.34], [-0.33, 1.97, 13.94], [-1.76, 4.48, 14.26], [-1.76, 7.36, 14.26], [-4.61, 4.48, 14.92], [-4.61, 7.36, 14.92], [-3.18, 1.97, 15.24], [-0.36, 5.92, 15.84], [-2.86, 0.0, 15.94], [-2.86, 3.94, 15.94], [-5.35, 1.97, 16.04], [-2.53, 5.92, 16.64], [-1.1, 3.41, 16.97], [-1.1, 0.53, 16.97], [-3.96, 3.41, 17.63], [-3.96, 0.53, 17.63], [-5.39, 5.92, 17.95], [-2.49, 1.97, 18.55], [-5.71, 0.0, 18.65], [-5.71, 3.94, 18.65], [-3.22, 5.92, 18.75], [-0.33, 1.97, 19.35], [-1.76, 4.48, 19.68], [-1.76, 7.36, 19.68], [-4.64, 4.43, 20.37], [-4.6, 7.37, 20.31], [-3.15, 1.99, 20.72], [-0.36, 5.95, 21.27], [-2.84, 0.02, 21.34], [-2.84, 3.94, 21.39], [-5.35, 1.98, 21.45], [-2.61, 5.93, 21.98], [-0.92, 3.85, 22.16], [-0.94, 0.26, 22.13], [-3.93, 3.43, 23.19], [-3.99, 0.4, 23.1], [-5.52, 5.82, 23.39], [-2.89, 1.81, 24.43], [-5.93, 7.78, 24.02], [-5.8, 3.86, 24.17], [-3.23, 6.0, 24.03], [-0.76, 2.09, 24.16], [-1.69, 4.83, 25.06], [-1.94, 7.61, 24.93], [-9.34, 3.76, 7.04], [-9.34, 0.18, 7.05], [-11.1, 5.92, 7.31], [-8.35, 1.97, 7.78], [-11.21, 7.85, 7.83], [-11.21, 3.98, 7.83], [-8.82, 5.92, 7.82], [-6.08, 1.97, 8.08], [-7.37, 4.49, 8.9], [-7.36, 7.34, 8.9], [-10.35, 4.36, 9.59], [-10.34, 7.46, 9.59], [-8.9, 1.97, 9.86], [-6.07, 5.91, 10.37], [-8.53, 7.87, 10.54], [-8.53, 3.96, 10.54], [-11.05, 1.97, 10.65], [-8.23, 5.92, 11.24], [-6.82, 3.38, 11.58], [-6.82, 0.57, 11.58], [-9.67, 3.41, 12.21], [-9.67, 0.53, 12.21], [-11.1, 5.92, 12.53], [-8.21, 1.97, 13.13], [0.0, 0.0, 13.23], [0.0, 3.94, 13.23], [-8.94, 5.92, 13.34], [-6.04, 1.97, 13.94], [-7.47, 4.48, 14.26], [-7.47, 7.36, 14.26], [-10.33, 4.48, 14.92], [-10.33, 7.36, 14.92], [-8.9, 1.97, 15.24], [-6.08, 5.92, 15.84], [-8.57, 0.0, 15.94], [-8.57, 3.94, 15.94], [-11.07, 1.97, 16.04], [-8.25, 5.92, 16.64], [-6.82, 3.41, 16.97], [-6.82, 0.53, 16.97], [-9.67, 3.41, 17.63], [-9.67, 0.53, 17.63], [-11.1, 5.92, 17.95], [-8.21, 1.97, 18.55], [0.0, 0.0, 18.65], [0.0, 3.94, 18.65], [-8.94, 5.92, 18.75], [-6.04, 1.97, 19.35], [-7.47, 4.48, 19.68], [-7.47, 7.36, 19.68], [-10.28, 4.49, 20.3], [-10.26, 7.29, 20.26], [-8.92, 1.99, 20.65], [-6.09, 5.94, 21.2], [-8.62, 0.03, 21.32], [-8.6, 3.93, 21.36], [-11.11, 2.07, 21.5], [-8.24, 5.92, 22.01], [-6.84, 3.33, 22.5], [-6.78, 0.51, 22.29], [-9.73, 3.48, 23.08], [-9.79, 0.68, 22.94], [-10.96, 6.03, 23.66], [-8.28, 1.92, 24.0], [-0.12, 0.15, 23.94], [-0.19, 4.0, 24.0], [-8.79, 5.86, 24.08], [-5.78, 1.84, 24.92], [-7.78, 4.02, 25.02], [-7.78, 7.65, 24.69], [-9.69, 6.29, 39.16], [-7.58, 1.32, 39.15], [-6.73, 6.43, 37.44], [-8.64, 3.8, 37.66], [-7.69, 1.17, 35.77], [-9.58, 6.44, 35.77], [-8.63, 3.8, 34.1], [-6.73, 6.43, 34.1], [-9.59, 6.43, 32.34], [-7.68, 1.17, 32.34], [-6.77, 6.42, 30.63], [-8.73, 3.81, 30.64], [-7.89, 1.11, 28.84], [-9.62, 6.54, 28.56], [-8.3, 3.91, 27.26], [-5.39, 5.91, 26.6], [-2.07, 1.03, 39.16], [-11.39, 3.95, 39.15], [-10.54, 1.17, 37.44], [-1.02, 6.43, 37.66], [-0.07, 3.8, 35.77], [-1.96, 1.18, 35.77], [-1.01, 6.43, 34.1], [-10.54, 1.17, 34.1], [-1.97, 1.17, 32.34], [-0.06, 3.8, 32.34], [-10.6, 1.19, 30.64], [-0.84, 6.36, 30.37], [-0.06, 3.66, 28.47], [-1.97, 1.17, 28.72], [-1.21, 6.39, 26.83], [-10.34, 1.18, 26.88], [-5.88, 3.66, 39.16], [-3.77, 6.58, 39.15], [-2.92, 3.8, 37.44], [-4.83, 1.17, 37.66], [-3.88, 6.43, 35.77], [-5.77, 3.81, 35.77], [-4.82, 1.17, 34.1], [-2.92, 3.8, 34.1], [-5.78, 3.8, 32.34], [-3.87, 6.43, 32.34], [-2.81, 3.8, 30.67], [-4.79, 1.17, 30.66], [-3.81, 6.46, 29.0], [-5.64, 3.83, 29.02], [-5.17, 1.19, 27.21], [-3.2, 3.74, 27.16]], "largest_force_eV_per_A": 0.041}, "notes_on_the_results": {"warnings": ["The joined cell has rearranged, moving an atom of Sn in LaSn₃ by 1.5 Å, and another search could end elsewhere."]}, "run_times": ["structure search with the learned potential PET-MAD and D3 (188 atoms): 278 s on 16 vCPUs (Intel Xeon).", "r²SCAN+rVV10 potentials and edges of a bulk crystal in our DFT code (20 atoms): 13 s on 16 vCPUs (AMD EPYC).", "HSE06 band edges of a bulk crystal in our DFT code (20 atoms): 14 s on 60 vCPUs (AMD EPYC).", "r²SCAN+rVV10 relaxation of a slab in our DFT code, 7 runs (48 to 188 atoms): 48 to 763 s each on 16 vCPUs (AMD EPYC, Intel Xeon).", "r²SCAN+rVV10 single point of a slab in our DFT code, 3 runs (188 atoms): 224 to 329 s each on 60 vCPUs (AMD EPYC).", "r²SCAN+rVV10 single point of a slab in our DFT code, 4 runs (48 to 140 atoms): 45 to 154 s each on 16 vCPUs (AMD EPYC, Intel Xeon)."]}